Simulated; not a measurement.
{"material": "Im-3m W(100) on Fm-3m PbSe(100)", "family": "metals on semiconductors and insulators", "design": {"substrate": "PbSe", "film": "W", "fit": 1}, "method": "One abrupt interface between two stoichiometric slabs in vacuum, at 0 K, with the film strained to the substrate. Indices are on the axes of each space group's standard setting. Each crystal was relaxed beforehand in r²SCAN+rVV10 in VASP. The learned potential PET-MAD ranked its faces and endings, and with D3 chose the arrangement, and but for magnetic metals and some other magnets set the film's thinning and inner displacements and each slab's far face, which DFT holds as they are. r²SCAN+rVV10 in our DFT code (PAW, 480 eV, dipole correction) relaxed up to 6 Å on each side of the interface, and the same atoms of each slab alone, for up to three pairs of endings. The values are those of the pair with the highest work of separation less the cost of its two cuts, which is the potential's. Band edges are those of the unstrained bulk crystals in HSE06, plus any spin–orbit shift, lined up by the atoms' potentials in each slab's middle, and followed to the interface along any field there. The spin–orbit shifts of PbSe are HSE06's own, on that build. They're how far the whole zone's edges move, against the mean potential, when the coupling is turned on.", "check_against_measurements": {"summary": "The barriers were compared with published measurements on 249 pairs, whatever face was measured and with a pair's two barriers related by its measured gap, and were 0.45 eV off for electrons and 0.53 for holes (root mean square), with the largest misses on wide gaps. Their differences between two substrates under one metal beat predicting none, though for electrons only narrowly without the gaps of over 5 eV, but those between two metals on one substrate didn't: they were 0.44 eV off against 0.38, though 70% of those measured at 0.2 eV or more had the right sign. The works were compared with those of 62 pairs, mostly from liquid drops on ceramics or glass and then raised by 28% (the median by which the solid metals' calculated surface energies exceed their liquids' measured surface tensions), and were 0.76 J/m² too high on average, most of all on nitrides, SiC and diamond, and their differences were worse than predicting none (1.04 against 0.54 J/m²). The dipole is unchecked. Where two metals' barriers were calculated to differ by 0.65 eV or more, the measured difference was typically a third of that, so a ranking of metals is the calculation's, and may not hold in real contacts. The 25 electron barriers that were calculated at 0.6 eV or less, with 1.5 eV or more for holes, were 0.5 eV too low on average. About a fifth of the library was added after this comparison: most of its magnets, ordered alloys and semimetals, every crystal of over 24 atoms, and those with Pr, Nd or a noble gas. Eleven electron barriers with those metals, seven of them Cr's, were then 0.77 eV off, or 0.43 without Cr on BN, which was 2.2 eV too low. Three more were stopped unfinished.", "properties": {"electron barrier": {"bar": "missed, with an error in a change of substrate of 0.63 eV, against a bar of 0.40 and 1.31 for predicting no change", "least_change_taken_as_resolved": "0.65 eV"}, "hole barrier": {"bar": "missed, with an error in a change of substrate of 0.80 eV, against a bar of 0.40 and 1.71 for predicting no change", "least_change_taken_as_resolved": "0.8 eV"}}, "failed": {"a barrier's change between two metals on one substrate": "an error of 0.44 eV, against a bar of 0.40 and 0.38 for predicting no change", "work of separation": "an error in a change of 1.04 J/m², against a bar of 0.45 and 0.54 for predicting no change"}}, "known_limit": "Against measurements of liquid metals on crystals with a gap, this method's works of separation did worse than predicting no change. They are those of ideal, clean faces, and can be many times the measured ones, above all on diamond, SiC and nitrides. Our DFT code often warns that a k-mesh, which is shifted off Γ, lacks the crystal's symmetry. For 107 bulk crystals with that warning, the HSE06 gaps were within 0.1 eV of VASP's. Its effect on the slabs is untested.", "warnings": ["Nothing tests how far the two crystals would react in time, or whether this interface could be grown. Other faces, endings or oxygen contents can give very different values."], "caution": "Some of these results are doubtful; see the notes after them.", "substrate": {"formula": "PbSe", "space_group": "Fm-3m", "lattice_lengths_A": [6.145, 6.145, 6.145], "face": "(100)", "cells_in_the_ending": 1, "outer_planes_before_relaxing": "PbSe, PbSe at 3.1 Å", "on_the_relaxed_bare_face": "each element's outermost atom lies at a depth of 0.0 Å for Se and 0.0 Å for Pb", "hse06_gap_eV": 0.15, "r2scan_rvv10_gap_without_spin_orbit_coupling_eV": 0.57, "spin_orbit_coupling_included": true, "bare_ionisation_energy_eV": 4.46, "bare_electron_affinity_eV": 4.3}, "film": {"formula": "W", "space_group": "Im-3m", "lattice_lengths_A": [3.159, 3.159, 3.159], "face": "(100)", "cells_in_the_ending": 1, "outer_planes_before_relaxing": "W, W at 1.6 Å", "note": "The lattice lengths are the unstrained crystal's, and the bare levels the strained film's.", "bare_work_function_eV": 4.54}, "fit": "2 cells of W(100) on 1 of PbSe(100), with [011] along [011], in 18.9 Å² and 32 atoms; the film is strained by −2.7% and −2.7% in the plane and +2.2% along its normal", "values": {"electron_barrier_eV": null, "hole_barrier_eV": null, "work_of_separation_J_per_m2": 2.64, "shortest_distance_across_A": 2.71, "interface_dipole_eV": null}, "standard_errors": {"electron_barrier_eV": null, "hole_barrier_eV": null, "interface_dipole_eV": null}, "definitions": {"electron_barrier_eV": "The substrate's conduction edge less the Fermi level.", "hole_barrier_eV": "The Fermi level less the substrate's valence edge.", "work_of_separation_J_per_m2": "The energy to part the interface into two relaxed slabs, with the film still strained.", "shortest_distance_across_A": "The shortest distance between an atom of the substrate and one of the film.", "interface_dipole_eV": "How far joining raises the film's levels against the substrate's, from where a common vacuum level puts them.", "standard_errors": "Rough allowances for tied endings, a field in a slab, charge in r²SCAN's bands or a semimetal's gap on the k-mesh. They aren't statistical, and leave out the method's own error."}, "search": ["the learned potential PET-MAD, with D3's dispersion, relaxed 32 placings, and has a work of separation of 2.55 J/m² for this one", "PbSe ends, before relaxing and in one cell of its face, in PbSe, PbSe at 3.1 Å"], "other_endings": [], "bonding": "shortest distance across 2.71 Å (W–Se, the film's atom first); contacts within 1.17 times their covalent radii and 0.7 Å of both atoms' shortest: W–Se 26.5 per nm² at 2.71–3.22 Å, W–Pb 21.2 per nm² at 3.13–3.15 Å", "structure": {"cell_A": [[4.345, 0.0, 0.0], [0.0, 4.345, 0.0], [0.0, 0.0, 48.0]], "symbols": "Pb Se Pb Se Pb Se Pb Se Pb Se Pb Se Pb Se Pb Se W W W W W W W W W W W W W W W W", "substrate_atoms": 16, "positions_from_the_learned_potential_A": [[2.17, 2.17, 6.7], [4.34, 4.34, 6.68], [4.34, 4.34, 9.58], [2.17, 2.17, 9.59], [2.17, 2.17, 12.79], [0.0, 0.0, 12.79], [0.0, 0.0, 15.86], [2.17, 2.17, 15.86], [2.17, 2.17, 18.93], [0.0, 0.0, 18.93], [0.0, 0.0, 22.01], [2.17, 2.17, 22.01], [2.16, 2.17, 25.0], [4.33, 4.31, 24.96], [2.13, 4.26, 27.88], [4.3, 2.09, 28.67], [2.13, 4.25, 41.32], [4.3, 4.25, 39.85], [2.12, 4.25, 38.19], [4.3, 4.25, 36.6], [2.12, 4.25, 34.97], [4.3, 4.25, 33.38], [2.13, 4.25, 31.73], [2.13, 2.08, 30.17], [4.31, 2.08, 41.32], [2.13, 2.08, 39.85], [4.3, 2.08, 38.19], [2.12, 2.08, 36.6], [4.29, 2.08, 34.98], [2.12, 2.08, 33.37], [4.3, 2.08, 31.8], [4.3, 4.25, 30.17]], "relaxed_positions_A": [[2.17, 2.17, 6.7], [4.34, 4.34, 6.68], [4.34, 4.34, 9.58], [2.17, 2.17, 9.59], [2.17, 2.17, 12.79], [0.0, 0.0, 12.79], [0.0, 0.0, 15.86], [2.17, 2.17, 15.86], [2.17, 2.17, 18.93], [0.0, 0.0, 18.93], [0.0, 0.0, 22.01], [2.17, 2.17, 22.01], [2.19, 2.15, 24.93], [4.34, 4.33, 24.94], [2.13, 4.27, 27.94], [4.3, 2.1, 28.57], [2.14, 4.27, 41.33], [4.3, 4.27, 39.86], [2.13, 4.27, 38.2], [4.3, 4.27, 36.61], [2.13, 4.27, 34.98], [4.3, 4.27, 33.4], [2.13, 4.27, 31.72], [2.13, 2.09, 30.22], [4.31, 2.09, 41.33], [2.13, 2.09, 39.86], [4.3, 2.09, 38.2], [2.13, 2.09, 36.61], [4.3, 2.09, 34.98], [2.13, 2.09, 33.4], [4.3, 2.09, 31.79], [4.3, 4.27, 30.2]], "largest_force_eV_per_A": 0.05}, "notes_on_the_results": {"warnings": ["Spin–orbit coupling may close or invert PbSe's gap, so its edges may be out by a few tenths of an eV.", "The joined cell has rearranged, moving an atom of Se in PbSe by 2.3 Å, and another search could end elsewhere.", "The comparison with measurements had no search of the whole zone, and took every spin–orbit shift from r²SCAN, so it doesn't test how the edges of PbSe are found here."], "why_null": "Values of electron_barrier_eV, hole_barrier_eV and interface_dipole_eV that aren't known to be sound are left out."}, "run_times": ["structure search with the learned potential PET-MAD and D3 (32 atoms): 59 s on 16 vCPUs (AMD EPYC).", "r²SCAN+rVV10 potentials and edges of a bulk crystal in our DFT code (2 atoms): 4 s on 16 vCPUs (AMD EPYC).", "HSE06 band edges of a bulk crystal in our DFT code (2 atoms): 6 s on 16 vCPUs (AMD EPYC).", "r²SCAN+rVV10 relaxation of a slab in our DFT code, 3 runs (16 to 32 atoms): 42 to 83 s each on 16 vCPUs (AMD EPYC, Intel Xeon).", "r²SCAN+rVV10 single point of a slab in our DFT code, 3 runs (16 to 32 atoms): 17 to 63 s each on 16 vCPUs (AMD EPYC).", "HSE06 band edges of PbSe, at listed points and over the zone, in our DFT code (2 atoms): 9 s on 16 vCPUs (Intel Xeon).", "HSE06 band edges of PbSe over the zone, without and with spin–orbit coupling, each started from r²SCAN, in our DFT code (2 atoms): 41 s on 16 vCPUs (Intel Xeon)."]}